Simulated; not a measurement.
{"series": "The (0001) films of MoP (WC type) with both faces ending in Mo, with F on the upper face", "what_changes": "the thickness", "about": "These values are gathered from the members' own records, and the series may have further members that aren't given here. A pair of members is compared in the methods that have both. The methods disagree on it if two put it in opposite orders, each by more than any stated margin, and it's otherwise too close to tell if one is within that margin. Signs are counted likewise. A percentage is null where the mean size is within the margin. Agreement between methods doesn't show that they're right.", "quantities": [{"quantity": "the ballistic conductance per area along [11-20], in 1/(fΩ m²)", "methods_and_checks": ["Plane-wave DFT in VASP, for perfect, free-standing cuts through the crystal, relaxed in r²SCAN, and scaled to each other method's lattice. The cover has one atom in every 2 repeats of the bare film, or 5.5 per nm². It's perfectly ordered, so it changes the bands but scatters nothing. Its atoms lie 3.2 Å apart, in rows that are 5.6 Å apart and run at 60° to [11-20] and 30° to [1-100]. PBEsol+SOC has spin–orbit coupling. Sizes are nominal. The ballistic conductance counts the open channels at 300 K, and isn't a resistivity. It hasn't been checked against measurements."], "members": [{"member": "0.80 nm, of Mo6FP4", "note": "Of the bare film. It has moments in r²SCAN, unlike the bulk in these runs. r²SCAN tends to overestimate a metal's moments, so they may be too large or spurious. Of the bare film. The methods differ by over half on the largest moment, which is part of their spread.", "r²SCAN": 0.564, "PBEsol": 0.669, "RPBE": 0.626, "PBEsol+SOC": 0.665}, {"member": "1.11 nm, of Mo8FP6", "note": "It has moments in r²SCAN, unlike the bulk in these runs. r²SCAN tends to overestimate a metal's moments, so they may be too large or spurious. The methods differ by over half on the largest moment, which is part of their spread.", "r²SCAN": 0.453, "PBEsol": 0.577, "RPBE": 0.548, "PBEsol+SOC": 0.571}, {"member": "1.75 nm, of Mo12FP10", "r²SCAN": 0.534, "PBEsol": 0.566, "RPBE": 0.552, "PBEsol+SOC": 0.561}, {"member": "3.02 nm, of Mo20FP18", "r²SCAN": 0.537, "PBEsol": 0.575, "RPBE": 0.546, "PBEsol+SOC": 0.563}], "agreement": {"margin": 0.02, "all methods": {"on_each_member's_sign": {"agree": 4, "disagree": 0}, "on_each_pair's_order": {"agree": 3, "disagree": 0, "too_close_to_tell": 3}}, "PBEsol against r²SCAN": {"on_each_member's_sign": {"agree": 4, "disagree": 0}, "on_each_pair's_order": {"agree": 3, "disagree": 0, "too_close_to_tell": 3}, "mean_difference": 0.0747, "mean_absolute_difference_as_percent_of_the_mean_size": 14.3, "mean_absolute_difference_in_changes_between_members_as_percent_of_their_mean_size": 102.1}, "RPBE against r²SCAN": {"on_each_member's_sign": {"agree": 4, "disagree": 0}, "on_each_pair's_order": {"agree": 3, "disagree": 0, "too_close_to_tell": 3}, "mean_difference": 0.046, "mean_absolute_difference_as_percent_of_the_mean_size": 8.8, "mean_absolute_difference_in_changes_between_members_as_percent_of_their_mean_size": 89.9}, "PBEsol+SOC against r²SCAN": {"on_each_member's_sign": {"agree": 4, "disagree": 0}, "on_each_pair's_order": {"agree": 3, "disagree": 0, "too_close_to_tell": 3}, "mean_difference": 0.068, "mean_absolute_difference_as_percent_of_the_mean_size": 13.0, "mean_absolute_difference_in_changes_between_members_as_percent_of_their_mean_size": 104.2}}}, {"quantity": "the ballistic conductance per area along [1-100], in 1/(fΩ m²)", "methods_and_checks": ["Plane-wave DFT in VASP, for perfect, free-standing cuts through the crystal, relaxed in r²SCAN, and scaled to each other method's lattice. The cover has one atom in every 2 repeats of the bare film, or 5.5 per nm². It's perfectly ordered, so it changes the bands but scatters nothing. Its atoms lie 3.2 Å apart, in rows that are 5.6 Å apart and run at 60° to [11-20] and 30° to [1-100]. PBEsol+SOC has spin–orbit coupling. Sizes are nominal. The ballistic conductance counts the open channels at 300 K, and isn't a resistivity. It hasn't been checked against measurements."], "members": [{"member": "0.80 nm, of Mo6FP4", "note": "Of the bare film. It has moments in r²SCAN, unlike the bulk in these runs. r²SCAN tends to overestimate a metal's moments, so they may be too large or spurious. Of the bare film. The methods differ by over half on the largest moment, which is part of their spread.", "r²SCAN": 0.631, "PBEsol": 0.734, "RPBE": 0.693, "PBEsol+SOC": 0.727}, {"member": "1.11 nm, of Mo8FP6", "note": "It has moments in r²SCAN, unlike the bulk in these runs. r²SCAN tends to overestimate a metal's moments, so they may be too large or spurious. The methods differ by over half on the largest moment, which is part of their spread.", "r²SCAN": 0.51, "PBEsol": 0.651, "RPBE": 0.616, "PBEsol+SOC": 0.643}, {"member": "1.75 nm, of Mo12FP10", "r²SCAN": 0.586, "PBEsol": 0.618, "RPBE": 0.6, "PBEsol+SOC": 0.614}, {"member": "3.02 nm, of Mo20FP18", "r²SCAN": 0.564, "PBEsol": 0.597, "RPBE": 0.573, "PBEsol+SOC": 0.589}], "agreement": {"margin": 0.02, "all methods": {"on_each_member's_sign": {"agree": 4, "disagree": 0}, "on_each_pair's_order": {"agree": 4, "disagree": 2}}, "PBEsol against r²SCAN": {"on_each_member's_sign": {"agree": 4, "disagree": 0}, "on_each_pair's_order": {"agree": 4, "disagree": 2}, "mean_difference": 0.0773, "mean_absolute_difference_as_percent_of_the_mean_size": 13.5, "mean_absolute_difference_in_changes_between_members_as_percent_of_their_mean_size": 103.1}, "RPBE against r²SCAN": {"on_each_member's_sign": {"agree": 4, "disagree": 0}, "on_each_pair's_order": {"agree": 4, "disagree": 1, "too_close_to_tell": 1}, "mean_difference": 0.0477, "mean_absolute_difference_as_percent_of_the_mean_size": 8.3, "mean_absolute_difference_in_changes_between_members_as_percent_of_their_mean_size": 88.1}, "PBEsol+SOC against r²SCAN": {"on_each_member's_sign": {"agree": 4, "disagree": 0}, "on_each_pair's_order": {"agree": 4, "disagree": 2}, "mean_difference": 0.0705, "mean_absolute_difference_as_percent_of_the_mean_size": 12.3, "mean_absolute_difference_in_changes_between_members_as_percent_of_their_mean_size": 101.8}}}, {"quantity": "the adsorption energy over half a molecule, in eV", "methods_and_checks": ["Plane-wave DFT in VASP, for perfect, free-standing cuts through the crystal, relaxed in r²SCAN, and scaled to each other method's lattice. The cover has one atom in every 2 repeats of the bare film, or 5.5 per nm². It's perfectly ordered, so it changes the bands but scatters nothing. Its atoms lie 3.2 Å apart, in rows that are 5.6 Å apart and run at 60° to [11-20] and 30° to [1-100]. PBEsol+SOC has spin–orbit coupling. Sizes are nominal. The ballistic conductance counts the open channels at 300 K, and isn't a resistivity. It hasn't been checked against measurements."], "members": [{"member": "0.80 nm, of Mo6FP4", "note": "Of the bare film. It has moments in r²SCAN, unlike the bulk in these runs. r²SCAN tends to overestimate a metal's moments, so they may be too large or spurious. Of the bare film. The methods differ by over half on the largest moment, which is part of their spread.", "r²SCAN": -4.33, "PBEsol": -4.15, "RPBE": -3.81}, {"member": "1.11 nm, of Mo8FP6", "note": "It has moments in r²SCAN, unlike the bulk in these runs. r²SCAN tends to overestimate a metal's moments, so they may be too large or spurious. The methods differ by over half on the largest moment, which is part of their spread.", "r²SCAN": -4.29, "PBEsol": -4.1, "RPBE": -3.77}, {"member": "1.75 nm, of Mo12FP10", "r²SCAN": -4.24, "PBEsol": -4.07, "RPBE": -3.74}, {"member": "3.02 nm, of Mo20FP18", "r²SCAN": -4.25, "PBEsol": -4.08, "RPBE": -3.75}], "agreement": {"margin": 0.03, "all methods": {"on_each_member's_sign": {"agree": 4, "disagree": 0}, "on_each_pair's_order": {"agree": 3, "disagree": 0, "too_close_to_tell": 3}}, "PBEsol against r²SCAN": {"on_each_member's_sign": {"agree": 4, "disagree": 0}, "on_each_pair's_order": {"agree": 3, "disagree": 0, "too_close_to_tell": 3}, "mean_difference": 0.177, "mean_absolute_difference_as_percent_of_the_mean_size": 4.1, "mean_absolute_difference_in_changes_between_members_as_percent_of_their_mean_size": 22.6}, "RPBE against r²SCAN": {"on_each_member's_sign": {"agree": 4, "disagree": 0}, "on_each_pair's_order": {"agree": 3, "disagree": 0, "too_close_to_tell": 3}, "mean_difference": 0.51, "mean_absolute_difference_as_percent_of_the_mean_size": 11.9, "mean_absolute_difference_in_changes_between_members_as_percent_of_their_mean_size": 25.8}}}]}